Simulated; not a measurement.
{"formula": "La4Pd12P", "space_group": "I4mm", "property": "Bader charges", "method": {"name": "r²SCAN, with Bader's analysis of the density", "program": "our DFT code", "known_error": "In our tests on over 100 crystals, our DFT code's and VASP's mean charges of an element differed by 0.01 e in the median, and by about 0.3 e at most, in perchlorates, where our DFT code's match a calculation with all the electrons."}, "notes": ["Sites are numbered by element in the order of the structure's list, and are given only where an element's atoms differ by 0.05 e or more.", "A Bader charge is not an oxidation state: in a salt it's usually smaller, and in an alloy it also counts how the atoms share the space.", "Our own script averages the atoms' charges, and gives any maximum of the density on a bond between two like atoms of a non-metal or metalloid to those atoms.", "Electrons between the atoms, as in an electride, count as an atom's unless the density has a maximum there."], "caution": "The crystal's structure or ground state is in some doubt; see the notes after the results.", "values": {"mean_charges_e": {"La": 1.54, "Pd": -0.49, "P": -0.27}, "charges_of_unlike_sites_e": {"Pd1": -0.5, "Pd2": -0.46, "Pd3": -0.51, "Pd4": -0.48, "Pd5": -0.5}, "mean_basin_volumes_Å3": {"La": 18.9, "Pd": 18.7, "P": 14.6}}, "structure": {"cell": {"a": 8.557, "c": 8.582}, "sites": [["La", "8c", 0.2473, 0.2473, 0], ["Pd", "2a", 0, 0, 0.0453], ["Pd", "2a", 0, 0, 0.4857], ["Pd", "4b", 0, 0.5, -0.001], ["Pd", "8d", 0.2794, 0, 0.7463], ["Pd", "8d", 0.2503, 0, 0.2566], ["P", "2a", 0, 0, 0.7684]], "relaxed_in": "r²SCAN", "starting_structure": "a guess, made by putting other elements into another crystal's structure, and relaxing or resizing it with learned potentials"}, "ground_state": {"method": "r²SCAN", "program": "our DFT code", "energy_above_hull_meV_per_atom": 0, "magnetic_order": "none"}, "notes_on_the_results": {"notes": ["The remaining notes are on the crystal's structure and ground state.", "The crystal's relaxation moved far from the starting structure."]}, "run_times": {"this_property": ["Our DFT code, r²SCAN single point with Bader charges (17 atoms, 9×9×9 k-mesh): 40 s on 16 vCPUs (AMD EPYC)."]}}